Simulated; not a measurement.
{"formula": "Fr3NaCd2F9", "space_group": "P-3m1", "property": "band gap", "method": {"name": "HSE06, without phonons or spin–orbit coupling", "program": "dft", "known_error": "In our tests HSE06 and r²SCAN disagreed on which magnets are half-metals, as on Co₂MnSi and Co₂FeSi, and we have no test of one spin's gap against measurement."}, "notes": ["HSE06 exaggerates a metal's splitting of the spins, and can make a half-metal of one that really has no such gap, or no moments.", "The calculation keeps the crystal's symmetry, so it could miss a gap that needs orbitals or charges to order, or atoms to pair.", "The remaining notes are on the crystal's structure and ground state.", "Nearly all the compounds of Fr from which the hull is built are copies of like elements' compounds, so a missing competing phase is likelier than usual.", "Without a U, r²SCAN can turn an insulating oxide or halide with moments into a metal.", "r²SCAN can give a metal moments that are too large, or that the real one lacks, and can choose the wrong order."], "caution": "The crystal's structure or ground state is in some doubt; see the notes after the results.", "structure": {"cell": {"a": 6.372, "c": 7.83}, "sites": [["Fr", "1a", 0, 0, 0], ["Fr", "2d", "1/3", "2/3", 0.3445], ["Na", "1b", 0, 0, 0.5], ["Cd", "2d", "1/3", "2/3", 0.8366], ["F", "3e", 0.5, 0, 0], ["F", "6i", 0.1719, 0.8281, 0.6796]], "relaxed_in": "r²SCAN", "starting_structure": "a guess, made by putting other elements into another crystal's structure, with its cell estimated from like compounds, by learned potentials and a fit to DFT's volumes"}, "values": {"band_gap_eV": 0.0, "gap_of_one_spin_eV": 6.78, "sizes_of_the_largest_moments_within_atomic_spheres_μB": {"F": 0.12, "Cd": 0.1}}, "ground_state": {"method": "r²SCAN", "program": "dft", "energy_above_hull_meV_per_atom": 5, "band_gap_eV": 0.0, "band_gap_with_spin_orbit_eV": 0.0, "magnetic_order": "ferromagnetic", "kind_of_order_is_decided_in_this_method": false}, "notes_on_the_results": {"notes": ["It is a half-metal in HSE06: the majority spin has a gap of 6.78 eV, with the Fermi level about 0.8 eV above the gap's lower edge.", "In r²SCAN it is a half-metal too.", "The remaining notes are on the crystal's structure and ground state.", "The magnetic order is undecided, since a rougher run with opposed spins, which are slight within the atomic spheres, ended near or below parallel spins and wasn't followed up.", "The ground state's Fermi level lies about 0.1 eV below a gap of about 5.0 eV, with 1 hole between them for every 15 atoms.", "Spin–orbit coupling takes the ground state's density of states at the Fermi level from 0.24 to 0.41 per eV per atom."]}, "run_times": {"this_property": ["HSE06 single point with band energies (15 atoms, 36 k-points, bands at 4 k-points, spin-polarised): 34 s on 32 vCPUs (Intel Xeon)."]}}